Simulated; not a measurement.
{"formula": "Y4Rh3Ga16", "space_group": "P4/mmm", "property": "plasma frequency and Fermi velocity", "method": {"name": "r²SCAN", "program": "The DFT code and BoltzTraP2 26.3.1", "known_error": "In our tests on 28 metals, its plasma frequencies missed the measured ones by 13% in the median and were mostly too high, most of all in the magnets Fe and FeSn, at 1.7 and 2.6 times the measured."}, "notes": ["BoltzTraP2 interpolated the bands from 60 irreducible k-points. The sums over the Fermi surface are at 300 K, without spin–orbit coupling. The plasma frequency is Drude's, unscreened. All electrons are taken to have one mean free path λ, which isn't calculated. Correlations that make electrons heavier are left out."], "values": {"plasma_frequency_eV": 2.72, "rms_fermi_velocity_1e5_m_per_s": 5.72, "resistivity_times_mean_free_path_1e-16_ohm_m2": 39.8, "lowest_plasma_frequency_eV": 1.87, "highest_plasma_frequency_eV": 3.05, "resistivity_times_mean_free_path_along_best_axis_1e-16_ohm_m2": 32.6, "resistivity_times_mean_free_path_along_worst_axis_1e-16_ohm_m2": 71.4}, "structure": {"cell": {"a": 6.089, "c": 11.126}, "sites": [["Y", "4i", 0, 0.5, 0.1934], ["Rh", "1a", 0, 0, 0], ["Rh", "2e", 0, 0.5, 0.5], ["Ga", "2g", 0, 0, 0.2244], ["Ga", "2h", 0.5, 0.5, 0.1945], ["Ga", "4j", 0.2879, 0.2879, 0], ["Ga", "8r", 0.2483, 0.2483, 0.3808]], "relaxed_in": "r²SCAN", "starting_structure": "a guess, made by putting other elements into another crystal's structure, and relaxing or resizing it with learned potentials"}, "ground_state": {"method": "r²SCAN", "program": "dft", "energy_above_hull_meV_per_atom": 0, "magnetic_order": "none"}, "notes_on_the_results": {"notes": ["The plasma frequency is 3.05 eV in the ab plane and 1.87 along c, with a root mean square of 2.72. On their own k-mesh, these sums have 0.15 states per eV and atom at the Fermi level.", "The resistivity times λ is 32.6 × 10⁻¹⁶ Ω m² in the ab plane and 71.4 along c, with a harmonic mean of 39.8."]}, "run_times": {"this_property": ["r²SCAN single point with band energies, 3 runs (23 atoms, 128 k-points): from 28 s (bands at 60 k-points) to 88 s (bands at 320 k-points) on 16 vCPUs (Intel Xeon), summing to 2.5 min.", "BoltzTraP2, band interpolation and Boltzmann transport, 2 runs (23 atoms): 2 s (9 bands, 30 irreducible k-points) and 2 s (8 bands, 60 irreducible k-points) on 4 vCPUs (AMD EPYC).", "Together these used 41 vCPU-minutes."]}}